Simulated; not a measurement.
{"formula": "K3YAs2S8", "space_group": "C2/c", "property": "Bader charges", "method": {"name": "r²SCAN+rVV10, with Bader's analysis of the density", "program": "our DFT code", "known_error": "In our tests on over 100 crystals, our DFT code's and VASP's mean charges of an element differed by 0.01 e in the median, and by about 0.3 e at most, in perchlorates, where our DFT code's match a calculation with all the electrons."}, "notes": ["Sites are numbered by element in the order of the structure's list, and are given only where an element's atoms differ by 0.05 e or more.", "A Bader charge is not an oxidation state: in a salt it's usually smaller, and in an alloy it also counts how the atoms share the space.", "Our own script averages the atoms' charges, and gives any maximum of the density on a bond between two like atoms of a non-metal or metalloid to those atoms.", "The remaining notes are on the crystal's structure and ground state.", "The gap in r²SCAN+rVV10 is typically 20 to 30% too narrow, by our tests."], "structure": {"cell": {"a": 10.32, "b": 18.526, "c": 8.739, "beta": 116.58}, "sites": [["K", "4a", 0, 0, 0], ["K", "4e", 0, 0.236, 0.25], ["K", "4e", 0, 0.4943, 0.25], ["Y", "4e", 0, 0.7435, 0.25], ["As", "8f", 0.2195, 0.3779, 0.1017], ["S", "8f", 0.0124, 0.356, 0.5208], ["S", "8f", 0.1794, 0.1759, 0.651], ["S", "8f", 0.2004, 0.1728, 0.0642], ["S", "8f", 0.2464, 0.0085, 0.8738]], "relaxed_in": "r²SCAN+rVV10", "starting_structure": "a guess, made by putting other elements into another crystal's structure, and relaxing or resizing it with learned potentials"}, "values": {"mean_charges_e": {"K": 0.84, "Y": 2.04, "As": 1.21, "S": -0.87}, "charges_of_unlike_sites_e": {"S1": -0.87, "S2": -0.9, "S3": -0.9, "S4": -0.83}, "mean_basin_volumes_Å3": {"K": 21.5, "Y": 14.7, "As": 13.9, "S": 32.6}}, "ground_state": {"method": "r²SCAN+rVV10", "program": "our DFT code", "energy_above_hull_meV_per_atom": 0, "magnetic_order": "none"}, "run_times": {"this_property": ["Our DFT code, r²SCAN+rVV10 single point with Bader charges (28 atoms, 48 k-points): 38 s on 16 vCPUs (Intel Xeon)."]}}